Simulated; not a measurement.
{"formula": "UCm6O12", "space_group": "R-3", "property": "effective masses", "method": {"name": "r²SCAN without spin–orbit coupling or phonons, as the bare bands' conductivity masses, averaged over each edge's carriers at 300 K", "program": "The DFT code and BoltzTraP2 26.3.1"}, "notes": ["A carrier's mass is the harmonic mean over directions.", "The distance to the next band is the least at one k-point, among the states within 0.1 eV of the edge.", "The moments are held in their order, which a real crystal may have lost at 300 K. Another order, even of nearly the same energy, can halve or double a heavy mass.", "Values are capped at 50 mₑ. A heavier mass is only rough, and the interpolation's noise can make it far too light.", "In reality an actinide's 5f bands are much changed by spin–orbit coupling and by correlation, which are left out, so the figures for any edge that is made of them are only a rough guide.", "Coordinates of k are in the reciprocal axes of the conventional cell.", "The remaining notes are on the crystal's structure and ground state.", "Nearly all the compounds of Cm from which the hull is built are copies of like elements' compounds, so a missing competing phase is likelier than usual.", "The ground state's two gaps alone don't show whether spin–orbit coupling has inverted the bands.", "With spin–orbit coupling a gap in r²SCAN is usually too narrow, unless the bands are inverted, so it needn't be nearer the real one than the gap without.", "r²SCAN can choose the wrong magnetic order, or give one to a crystal that really has none."], "caution": "Some of these results are doubtful; see the notes after them.", "structure": {"cell": {"a": 10.239, "c": 9.678}, "sites": [["U", "3a", 0, 0, 0], ["Cm", "18f", 0.0424, 0.2539, 0.6436], ["O", "18f", 0.0347, 0.2221, 0.4], ["O", "18f", 0.0382, 0.1927, 0.8901]], "relaxed_in": "r²SCAN", "starting_structure": "a guess, made by putting other elements into another crystal's structure, with its cell estimated from like compounds, by learned potentials and a fit to DFT's volumes"}, "values": {"electron_mass_mₑ": "over 50", "electron_masses_by_direction_mₑ": {"in the ab plane": "over 50", "along c": "over 50"}, "electron_density_of_states_mass_mₑ": 22, "effective_density_of_conduction_states_at_300_K_per_cm3": 2.5e+21, "conduction_bottom_at": "zone-boundary point k = (0, 1, 0.5)", "distance_to_the_next_conduction_band_of_its_spin_eV": 0.68, "hole_mass_mₑ": 14, "hole_masses_by_direction_mₑ": {"in the ab plane": 16, "along c": 11}, "hole_density_of_states_mass_mₑ": 13, "effective_density_of_valence_states_at_300_K_per_cm3": 1.2e+21, "valence_top_at": "near k = (0, 0, 0.49)", "distance_to_the_next_valence_band_of_its_spin_eV": 0.0}, "ground_state": {"method": "r²SCAN", "program": "dft", "energy_above_hull_meV_per_atom": 0, "magnetic_order": "antiferromagnetic"}, "notes_on_the_results": {"notes": ["Spin–orbit coupling, which is left out, takes much of r²SCAN's gap, so the real masses may be far from these, and even several times lighter.", "Electrons, whose edge lies at the zone-boundary point k = (0, 1, 0.5): 150 mₑ in the ab plane and 140 along c, with a harmonic mean of 150. Their density-of-states mass, with all bands and valleys, is 21.5 mₑ. At the edge's own wavevector, the next band of its spin lies 0.73 eV higher. Among the states within 0.1 eV of the edge, that vertical distance falls to about 0.68 eV.", "The gap of these bands, 0.84 eV, is well under HSE06's, 2.61, so their edges may be other states than the real ones, or have other shapes.", "The remaining notes are on the crystal's structure and ground state.", "At its size, the gap in r²SCAN is typically 20 to 40% too narrow, by our tests, and can be under half the real one."], "on_the_method": {"known_error": "We have no test on magnets or on bands as narrow as its electrons' and holes', whose masses depend strongly on the functional, and whose real carriers often hop as small polarons."}}, "run_times": {"this_property": ["r²SCAN single point with band energies, 6 runs (19 atoms, 162 k-points, spin-polarised): from 54 s (bands at 1 k-point) to 5.5 min (bands at 320 k-points) on 16 vCPUs (Intel Xeon), summing to 15 min.", "BoltzTraP2, band interpolation and Boltzmann transport (19 atoms, 8 bands, 180 irreducible k-points): 4 s on 4 vCPUs (AMD EPYC).", "Together these used 4.1 vCPU-hours."]}}